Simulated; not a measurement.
{"reaction": "ZrH2Cl2 + AlH3 → ZrH3Cl + AlH2Cl", "what": "Exchange of ligands in the gas: Cl on Zr changes places with H on the Al of AlH3.", "about": "One reaction of two uncharged molecules in the gas. The first is a precursor for atomic layer or chemical vapour deposition, a fragment of one or the product of its earlier exchanges, and the other a co-reactant, etchant, by-product or radical that it may meet. Such reactions run where doses overlap, and are only analogues of those on a surface. The reaction was listed by rule, so the same pair may react faster in another way, and its molecules may never have been made. Each is taken as a monomer, though some, such as BH3 and many of Al's, dimerise. Formulas show which atoms are joined, and no multiple bonds.", "method": {"program": "PySCF 2.15.1, in Gaussian basis sets with density fitting. Elements beyond Kr have scalar-relativistic core potentials, and lighter ones no relativity.", "search": "The learned potential OrbMol-v2 searched each molecule's shapes, conformers and spins. It sought the path from random guesses with the bonds half made, and by drawing the free molecules together, and followed each saddle down on both sides. Isomers of one complex are taken to interconvert freely.", "structures": "The lowest few forms of each molecule and the lowest path's saddles were relaxed in ωB97X-D3(BJ), in def2-TZVP with def2-SVP on C and H. So were that path's intermediates, and the reactants' complex and the deepest one where the potential binds them by over 34 kJ/mol, in one whole spin. That functional also gave the harmonic vibrations (by finite differences), the dipoles, the Mayer bond orders and the Hirshfeld charges, whose free atoms are spherical, spin-restricted Hartree–Fock ones.", "energies": "Single points on those structures in def2-TZVPD, with no counterpoise correction. ωB97M-V is the main method, and each molecule has the spin that is lowest in it. Open shells are unrestricted, and so is a singlet saddle, pair's complex or molecule with a partly filled d shell, where ωB97X-D3(BJ) finds that lower. Those states were tested for stability only in that functional, from which the others start. The d⁰ molecules of Cr, Ru and Os were tested too, unless a doubt says otherwise, but are taken as open shells only where all four functionals prefer that by 8 kJ/mol or more, since exact exchange favours it. Other singlet molecules are restricted and untested. r²SCAN has no exact exchange, and usually puts barriers too low. Spin–orbit coupling is left out, but for the levels of free O, OH and halogen atoms, which are from separate first-order PBE0 runs in our DFT code.", "CCSD(T)": "On restricted Hartree–Fock orbitals with a frozen core, in def2-TZVPP, plus MP2's change on going to def2-QZVPP. It isn't extrapolated to a complete basis. Transition metals' outer s and p shells, and the d shells of Ga to Br and In to I, are correlated in these valence bases with no counterpoise correction, which overbinds their saddles and complexes (by up to 26 kJ/mol, or 39%, in a few tests in MP2).", "thermal_terms": "Ideal gases at 1 bar, of rigid rotors with unscaled harmonic vibrations, each in one conformer. The entropy of modes under about 100 cm⁻¹ is damped by Grimme's formula. All the methods share these terms.", "rates": "Transition-state theory from the free reactants over each saddle, with Eckart's tunnelling. That is in series with their meeting, as hard spheres 5 Å across, and with the products' parting, by detailed balance with such a meeting (or for a single product, with its falling apart at kT/h). They're forward rates, in the limit of high pressure, with any complex in a steady state. An error of 10 kJ/mol changes one eightfold at 300 °C. The shared entropies' error can be tenfold too, and isn't in the spread."}, "known_errors": ["Against measurements on small molecules, ωB97M-V missed three of our five marks. Its reaction enthalpies are off by 7 kJ/mol on average (8%) in 27 cases with no transition metal, which passed, and by 20 (24%) in 14 with one, which missed. Its 16 rates of abstraction are off threefold on average, which passed. Its 12 other rates are off twentyfold, and their changes between like cases by 106%, which missed. The worst are its only two of transition metals: Ti(NMe2)4 with NH3 is ten million times too slow, for no known reason, and Fe(CO)4 with H2, which changes spin, 20,000 times too fast. Its 20 activation energies are off by 7 kJ/mol (42%), which missed. In that order CCSD(T), which lacks that Ti case, is off by 6%, 16%, elevenfold, eightfold and 21%. Four more cases have no calculated rate. Nearly all the rates are of silanes and germanes, and none is of Mo, W, Ru, Rh or Ir, nor of an exchange between centres, a silylation, an addition to an oxo or a transfer of O.", "In 47 random cases with a rate, most of them small, a separate search from other random starts gave one over ten times higher in 1 (2%), by 300,000 times, and over ten times lower in 2.", "DFT refines only the potential's lowest saddle for a stage, unless that fails. "], "molecules": {"ZrH2Cl2": {"spin": "singlet", "reacting_bonds": ["Zr–Cl 2.32 Å, order 1.11"], "charges_e": ["Zr +0.67"], "dipole_D": 0.38, "symmetry_number": 2}, "AlH3": {"spin": "singlet", "reacting_bonds": ["Al–H 1.59 Å, order 0.95"], "charges_e": ["Al +0.49"], "dipole_D": 0.0, "symmetry_number": 6}, "ZrH3Cl": {"spin": "singlet", "reacting_bonds": ["Zr–H 1.84 Å, order 0.96"], "charges_e": ["Zr +0.70"], "dipole_D": 0.73, "symmetry_number": 3}, "AlH2Cl": {"spin": "singlet", "reacting_bonds": ["Al–Cl 2.10 Å, order 1.18"], "charges_e": ["Al +0.52"], "dipole_D": 1.3, "symmetry_number": 2}}, "reaction_enthalpy_at_298_K_kJ_mol": {"ωB97M-V": 53.1, "PW6B95-D3(BJ)": 57.1, "PBE0-D3(BJ)": 56.9, "r²SCAN-D4": 58.3, "CCSD(T)": 59.7, "range": "6.6 kJ/mol, 12% of their mean size", "signs": "agree"}, "of_which_zero_point_kJ_mol": 0.3, "reaction_entropy_at_298_K_J_mol_K": 8.5, "ωB97M-V_reaction_free_energy_at_1_bar_kJ_mol": {"100 °C": 49.7, "200 °C": 48.6, "300 °C": 47.4, "400 °C": 46.1}, "paths": [{"whole_spin": "singlet", "tries": 64, "path": "The lowest found. A lower one may exist.", "stages": [{"no_barrier": "On the potential the free reactants can fall together into the products' complex with no barrier. ωB97X-D3(BJ) single points at 18 places on that approach, from +0 to -130 kJ/mol over those molecules in their lowest spins, show none over 4 kJ/mol, though one between two of them wouldn't show, and that functional and basis tend to bind more than ωB97M-V does."}], "lowest_complexes_found": [{"what": "the reactants' complex", "enthalpy_over_the_free_reactants_at_298_K_kJ_mol": {"ωB97M-V": -171.8, "PW6B95-D3(BJ)": -186.3, "PBE0-D3(BJ)": -186.2, "r²SCAN-D4": -185.3, "range": "14.5 kJ/mol, 8% of their mean size", "signs": "agree"}, "entropy_at_298_K_J_mol_K": -150.6, "parting": ["Zr–Cl 2.34 Å, order 1.10", "Al–H 1.70 Å, order 0.55"], "forming": ["Zr–H 2.03 Å, order 0.41", "Al–Cl 4.25 Å, order 0.00"], "other_bonds_between_the_two": ["Zr–Al 2.63 Å, order 0.57", "Zr–H 2.13 Å, order 0.30", "H–Al 1.65 Å, order 0.65"], "charge_on_the_first_reactants_atoms_e": -0.13}]}], "rates": {"no_saddle": "The methods enter only by the reaction's free energy, so their agreement says nothing of the rate's error.", "°C": [100, 200, 300, 400], "log10_rate_constant_cm3_per_molecule_and_s": {"ωB97M-V": [-16.4, -14.8, -13.7, -12.9], "PW6B95-D3(BJ)": [-17.0, -15.2, -14.1, -13.2], "PBE0-D3(BJ)": [-17.0, -15.2, -14.0, -13.2], "r²SCAN-D4": [-17.2, -15.4, -14.2, -13.3], "CCSD(T)": [-17.4, -15.5, -14.3, -13.4], "range": [1.0, 0.7, 0.6, 0.5]}, "ωB97M-V_log10_chance_per_collision": [-7.1, -5.5, -4.4, -3.7], "ωB97M-V_limited_at_300_°C_by": "the products' parting, so this is only a ceiling, and the need to line up can make the real rate far lower"}, "doubts": ["Some of these results are doubtful; see the notes after them."], "notes_on_the_results": {"doubts": ["At 100 °C and 1 bar a complex's free energy in ωB97M-V is 115 kJ/mol under both the free reactants' and the products'. So once collisions have cooled it the pair can be held there, and the products may come far more slowly than this rate, which counts only free reactants."]}, "run_times": ["search over shapes, conformers and spins, with the learned potential OrbMol-v2, 4 runs (4 to 5 atoms): 10 to 18 s each on 4 vCPUs (AMD EPYC, Intel Xeon).", "ωB97X-D3(BJ) relaxations and vibrations, and single points in four functionals, in PySCF, 4 runs (4 to 5 atoms): 15 to 141 s each on 4 vCPUs (AMD EPYC, Intel Xeon).", "search for a reaction's path, with the learned potential OrbMol-v2 (9 atoms): 145 s on 16 vCPUs (AMD EPYC).", "ωB97X-D3(BJ) single points along a path, in PySCF (9 atoms): 128 s on 8 vCPUs (AMD EPYC).", "ωB97X-D3(BJ) relaxation of a complex, its vibrations, and single points in four functionals, in PySCF (9 atoms): 206 s on 8 vCPUs (AMD EPYC).", "CCSD(T) in a triple-zeta basis, and MP2 in that and a quadruple-zeta one, in PySCF, 4 runs (4 to 5 atoms): 7 to 176 s each on 4 vCPUs (AMD EPYC, Intel Xeon)."]}